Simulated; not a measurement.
{"property": "how strain changes a point defect's energies", "host": "hexagonal La2O3", "formula": "La2O3", "defect": "F on a site of O paired with Hf on a site of La", "symbol": "F_O–Hf_La", "method": "Plane-wave PAW DFT, in a supercell of 120 sites with one k-point away from Γ, Gaussian smearing of 0.01 eV and no symmetry, at 0 K and without vibrations, dispersion or spin–orbit coupling. Each charge starts from its own lowest site, structure and spin, which a search of many sites, rebonded shapes and random moves had found in r²SCAN and HSE06, without strain and with an older build. HSE06 relaxed the atoms to 0.005 eV/Å without strain, and to 0.01 at each strain of the series. DD-r²SCAN and r²SCAN each moved the atoms again, without strain. Each method has its own lattice and elastic constants, and its cutoff's middle is 510 eV in HSE06, 570 eV in DD-r²SCAN and 570 eV in r²SCAN. DD-r²SCAN is a dielectric-dependent global hybrid on r²SCAN, whose 22.5% of exact exchange is the inverse of r²SCAN's optical permittivity. Each relaxed cell was searched for lower electronic states, with an open shell's net spin held. A strained one starts from the unstrained structure and magnetic order, so another form may come lower under strain. Dipoles come from the stress less the perfect supercell's, averaged over the defect's own symmetry. Charged formation energies have Kumagai and Oba's correction, with r²SCAN's static permittivity and its slope in the strain. Their dipoles take the band edge's own slope, in place of the program's estimated offset.", "known_error": "Against measurements, and as a share of their mean size, HSE06 missed the volumes of 12 dopants in Si, Ge, GaAs and diamond by 20% on average, the pressure shifts of 16 levels in Si, Ge, GaAs and InP by 19%, and the traceless dipoles of 6 defects in Si and diamond by 26%, with every clear sign right. Most of those levels' shifts are largely the band's own. No other host was checked, and so no oxide or nitride.", "definitions": "Strain and stress are positive in tension. The conventional cell's a lies along x and its b in the plane of x and y, and tensors are listed as xx, yy, zz, yz, xz and xy. The elastic dipole is minus the formation energy's slope in the strain, with the atoms' chemical potentials fixed. The relaxation volume is that energy's slope in the pressure, where 1 Å³ is 6.24 meV/GPa. It's the crystal's change of volume at a fixed number of sites. An atom's listed neighbours are only its nearest, and may leave out bonds that are over about a tenth longer. A charged defect's values depend on where its electrons go, and have the Fermi level tied to the valence band's top unless they name the conduction band. Where a strain splits either edge, dipoles and slopes take its mean, while the series takes the highest valence state and the lowest conduction one. In this host two valleys of the valence band's top are nearly level, so its slope is a blend of theirs. Under biaxial strain the crystal is a film on the named plane with a free face, and under uniaxial stress a bar along the named direction with free sides, both by linear elasticity. Slopes are for the printed orientation under each equivalent plane or direction. The series takes at each sign the one that lowers the energy most, as if the defect could turn. Each charge is oriented and turned by itself, so the difference of two charges' printed slopes needn't be a level's. The values hold only for the printed form and its copies under the host's symmetry. Any form on an unlike site or along an unlike bond wasn't strained, though it can lie close in energy and have slopes of the other sign.", "notes": ["By the search it can also take the charge -2, at which it wasn't strained.", "All the methods share a supercell and k-point that needn't have the host's symmetry. Where an unpaired electron has nearly equal orbitals to choose from, that can pick one or turn the dipole.", "In HSE06 the charge +1 has a carrier that is only weakly bound, and spreads over many atoms. Its dipole's shape and axis may follow the supercell and its k-point, so those, its slopes and its series away from pure pressure are unreliable in every method.", "At a biaxial strain of -2% in HSE06, the charge -1 may have changed its form, as an atom moved 0.65 Å.", "At a biaxial strain of -1% in HSE06, the charge -1 may have changed its form, as an atom moved 0.58 Å."], "host_crystal": {"space_group": "P-3m1", "a_b_c_Å": {"HSE06": [3.919, 3.919, 6.139], "DD-r²SCAN": [3.923, 3.923, 6.111], "r²SCAN": [3.935, 3.935, 6.127]}, "volume_per_atom_Å3": {"HSE06": 16.33, "DD-r²SCAN": 16.29, "r²SCAN": 16.43}, "bulk_modulus_GPa": {"HSE06": 117, "DD-r²SCAN": 121, "r²SCAN": 116}, "elastic_constants_in_HSE06_GPa": {"C11": 215, "C12": 127, "C13": 83, "C14": 35, "C24": -35, "C33": 138, "C44": 63, "C56": 35, "C66": 44}, "band_gap_eV": {"HSE06": 5.28, "DD-r²SCAN": 6.05, "r²SCAN": 4.23}, "gap_under_pressure_meV_per_GPa": {"HSE06": 5.2, "DD-r²SCAN": 3.0, "r²SCAN": 1.8}, "dipole_to_add_per_unit_charge_for_the_conduction_band_in_HSE06_eV": [3.6, 3.6, -1.3, 0.0, 0.0, 0.0]}, "states": [{"charge": 2, "net_spin_μB": 0, "structure_in_HSE06": {"point_group_within_0.1_Å": "m", "in_words": "One Hf has 6 O at 2.03 to 2.20 Å, and lies 0.30 Å from a site of La, which in the perfect crystal has 7 neighbours at a mean 2.53 Å. One F has 5 La at 2.64 to 2.77 Å and 5 O at 2.96 to 3.09 Å, and lies 0.21 Å from a site of O, which in the perfect crystal has 6 neighbours at a mean 2.73 Å. The host's other largest moves are O by 0.56 Å, O by 0.56 Å, O by 0.34 Å and O by 0.34 Å.", "nearest_atoms_Å": ["Hf 0.00 -1.34 -0.90", "F 0.00 1.34 0.91", "O 0.00 -3.29 -1.48", "O 1.64 -0.02 -1.28", "O -1.64 -0.02 -1.28", "O 0.00 -1.20 -3.05", "O 1.51 -2.05 0.53", "O -1.51 -2.05 0.53", "La 0.00 3.54 2.36", "La 1.97 0.03 2.34", "La -1.97 0.03 2.34", "La -1.99 2.31 -0.75", "La 1.99 2.31 -0.75", "O -1.91 2.28 2.98", "O 1.91 2.28 2.98", "O 0.00 3.41 -1.38"]}, "Bader_charges_and_volumes_in_HSE06": "Hf +2.70 e and 11.0 Å³; F -0.87 e and 13.9 Å³; the perfect host's La +2.13 e and 18.6 Å³; the perfect host's O -1.42 e and 14.8 Å³", "elastic_dipole_eV": {"HSE06": [-6.7, -4.1, -2.5, 1.5, 0.0, 0.0], "DD-r²SCAN": [-8.7, -5.6, -3.5, 1.6, 0.0, 0.0], "r²SCAN": [-9.1, -6.1, -2.2, 1.6, 0.0, 0.0]}, "relaxation_volume_Å3": {"HSE06": -4.9, "DD-r²SCAN": -6.4, "r²SCAN": -5.8}, "relaxation_volume_with_the_Fermi_level_at_the_conduction_band_Å3": {"HSE06": -3.3, "DD-r²SCAN": -5.4, "r²SCAN": -5.2}, "slopes_of_the_formation_energy": {"meV_per_%_of_biaxial_strain": {"(0 0 1)": {"HSE06": 78, "DD-r²SCAN": 99, "r²SCAN": 124}}, "meV_per_%_of_strain_under_uniaxial_stress": {"[1 0 0]": {"HSE06": 49, "DD-r²SCAN": 57, "r²SCAN": 60}, "[1 1 0], [0 1 0]": {"HSE06": -4, "DD-r²SCAN": 0, "r²SCAN": 6}}}}, {"charge": 1, "net_spin_μB": 1, "structure_in_HSE06": {"point_group_within_0.04_Å": "1", "in_words": "One Hf has 5 O at 2.00 to 2.14 Å, and lies 0.40 Å from a site of La, which in the perfect crystal has 7 neighbours at a mean 2.53 Å. One F has 5 La at 2.62 to 2.91 Å and 4 O at 2.90 to 3.04 Å, and lies 0.26 Å from a site of O, which in the perfect crystal has 6 neighbours at a mean 2.73 Å. The host's other largest moves are O by 0.64 Å and O by 0.64 Å. The largest moments, in μB, are 0.17 on La.", "nearest_atoms_Å": ["F 1.15 -0.62 0.97", "Hf -1.15 0.62 -0.97", "O 0.63 1.54 -0.90", "O -2.74 1.82 -1.35", "O -0.85 -1.36 -1.35", "O -0.98 0.71 -3.04", "O -2.40 -0.15 0.57", "La 3.07 -1.61 2.43", "La -0.93 -1.54 2.39", "La 1.04 -2.75 -0.70", "La 2.97 0.77 -0.68", "La 1.02 1.92 2.38", "O 1.03 -2.66 3.06", "O 2.93 0.67 3.02", "O 2.96 -1.55 -1.28"]}, "Bader_charges_and_volumes_in_HSE06": "Hf +2.64 e and 11.6 Å³; F -0.87 e and 13.8 Å³", "elastic_dipole_eV": {"HSE06": [-3.5, -0.6, -0.2, 1.2, 1.0, -1.9], "DD-r²SCAN": [-4.9, -1.9, -1.3, 1.2, 1.2, -2.2], "r²SCAN": [-5.2, -2.4, -0.8, 1.2, 1.1, -2.0]}, "relaxation_volume_Å3": {"HSE06": -1.2, "DD-r²SCAN": -2.7, "r²SCAN": -2.6}, "relaxation_volume_with_the_Fermi_level_at_the_conduction_band_Å3": {"HSE06": -0.4, "DD-r²SCAN": -2.3, "r²SCAN": -2.3}, "slopes_of_the_formation_energy": {"meV_per_%_of_biaxial_strain": {"(0 0 1)": {"HSE06": 40, "DD-r²SCAN": 52, "r²SCAN": 66}}, "meV_per_%_of_strain_under_uniaxial_stress": {"[1 0 0]": {"HSE06": 42, "DD-r²SCAN": 45, "r²SCAN": 44}, "[1 1 0]": {"HSE06": 25, "DD-r²SCAN": 32, "r²SCAN": 32}, "[0 1 0]": {"HSE06": -47, "DD-r²SCAN": -47, "r²SCAN": -39}}}}, {"charge": -1, "net_spin_μB": 1, "structure_in_HSE06": {"point_group_within_0.04_Å": "1", "in_words": "One F has 4 La at 2.59 to 2.77 Å, 5 O at 2.92 to 3.08 Å and 1 La at 2.92 Å, and lies 0.28 Å from a site of O, which in the perfect crystal has 6 neighbours at a mean 2.73 Å. One Hf has 5 O at 2.04 to 2.14 Å, and lies 0.54 Å from a site of La, which in the perfect crystal has 7 neighbours at a mean 2.53 Å. The host's other largest moves are O by 0.64 Å, O by 0.57 Å and O by 0.33 Å. The largest moments, in μB, are 0.16 on La.", "nearest_atoms_Å": ["F 1.23 -0.57 1.01", "Hf -1.23 0.57 -1.02", "O -0.68 -1.38 -1.27", "O -2.67 1.99 -1.26", "O -2.38 -0.14 0.59", "O 0.65 1.57 -0.98", "O -0.82 0.83 -3.11", "La 3.11 -1.58 2.48", "La -0.90 -1.52 2.40", "La 1.10 -2.74 -0.66", "La 2.94 0.79 -0.67", "O 1.06 -2.61 3.10", "La 1.05 1.98 2.43", "O 2.95 0.69 3.07", "O 3.00 -1.52 -1.25", "O -0.91 3.27 1.09"]}, "Bader_charges_and_volumes_in_HSE06": "F -0.87 e and 13.9 Å³; Hf +2.10 e and 15.3 Å³", "elastic_dipole_eV": {"HSE06": [3.0, 6.8, 0.7, 1.6, 1.4, -2.0], "DD-r²SCAN": [1.4, 5.6, -1.1, 1.8, 1.6, -2.3], "r²SCAN": [1.8, 5.5, -1.8, 1.7, 1.5, -2.1]}, "relaxation_volume_Å3": {"HSE06": 3.1, "DD-r²SCAN": 0.8, "r²SCAN": 0.2}, "relaxation_volume_with_the_Fermi_level_at_the_conduction_band_Å3": {"HSE06": 2.3, "DD-r²SCAN": 0.3, "r²SCAN": -0.1}, "slopes_of_the_formation_energy": {"meV_per_%_of_biaxial_strain": {"(0 0 1)": {"HSE06": -91, "DD-r²SCAN": -84, "r²SCAN": -96}}, "meV_per_%_of_strain_under_uniaxial_stress": {"[1 0 0]": {"HSE06": 31, "DD-r²SCAN": 32, "r²SCAN": 25}, "[1 1 0]": {"HSE06": 1, "DD-r²SCAN": 3, "r²SCAN": 0}, "[0 1 0]": {"HSE06": -78, "DD-r²SCAN": -84, "r²SCAN": -80}}}}], "levels": [{"transition": "(+2/+1)", "above_the_valence_band_eV": {"HSE06": 4.69, "DD-r²SCAN": 5.19, "r²SCAN": 3.89}, "growth_of_its_distance_from_the_valence_band_meV_per_GPa": {"HSE06": 23, "DD-r²SCAN": 23, "r²SCAN": 20}, "growth_of_its_distance_from_the_conduction_band_meV_per_GPa": {"HSE06": -18, "DD-r²SCAN": -20, "r²SCAN": -18}}, {"transition": "(+1/-1)", "above_the_valence_band_eV": {"HSE06": 4.78, "DD-r²SCAN": 5.32, "r²SCAN": 4.02}, "growth_of_its_distance_from_the_valence_band_meV_per_GPa": {"HSE06": 14, "DD-r²SCAN": 11, "r²SCAN": 9}, "growth_of_its_distance_from_the_conduction_band_meV_per_GPa": {"HSE06": -8, "DD-r²SCAN": -8, "r²SCAN": -7}}], "agreement_of_the_methods": "Each of the defect's volumes and slopes has 3 methods. Of the 19 that aren't close to zero, they differ on the sign of 1 (the volume of the charge -1 at the conduction band), and their range is a median 22% of the largest size. They agree on the order of the charges' volumes.", "series_in_HSE06": {"hydrostatic_pressure": {"volume_change_%": [-1.5, 0.0, 1.5], "pressure_GPa": [1.81, 0.0, -1.7], "band_gap_eV": [5.284, 5.28, 5.272], "charge_+2": {"change_in_formation_energy_meV": [-56, 0, 43], "the_same_at_the_conduction_band_meV": [-47, 0, 28], "mean_distance_from_Hf_to_its_6_nearest_O_Å": [2.139, 2.142, 2.145], "mean_distance_from_F_to_its_5_nearest_La_Å": [2.723, 2.738, 2.753]}, "charge_+1": {"change_in_formation_energy_meV": [-20, 0, 1], "the_same_at_the_conduction_band_meV": [-16, 0, -7], "mean_distance_from_Hf_to_its_5_nearest_O_Å": [2.056, 2.056, 2.057], "mean_distance_from_F_to_its_5_nearest_La_Å": [2.733, 2.748, 2.762]}, "charge_-1": {"change_in_formation_energy_meV": [19, 0, -43], "mean_distance_from_F_to_its_4_nearest_La_Å": [2.691, 2.702, 2.712], "mean_distance_from_Hf_to_its_5_nearest_O_Å": [2.089, 2.092, 2.094]}, "(+2/+1)_above_the_valence_band_eV": [4.731, 4.695, 4.652], "(+1/-1)_above_the_valence_band_eV": [4.804, 4.784, 4.763]}, "biaxial_strain_on_(0 0 1)": {"strain_%": [-2.0, -1.0, 0.0, 1.0, 2.0], "stress_GPa": [-5.24, -2.52, 0.0, 2.3, 4.39], "volume_change_per_unit_strain": 0.79, "band_gap_eV": [5.377, 5.353, 5.28, 5.163, 5.05], "rise_of_the_valence_top_beyond_its_mean_slope_meV": [62, 15, 0, 29, 56], "charge_+2": {"change_in_formation_energy_meV": [-76, -59, 0, 123, 210], "the_same_at_the_conduction_band_meV": [119, 88, 0, -111, -250], "mean_distance_from_Hf_to_its_6_nearest_O_Å": [2.14, 2.141, 2.142, 2.143, 2.144], "mean_distance_from_F_to_its_5_nearest_La_Å": [2.725, 2.732, 2.738, 2.745, 2.751]}, "charge_+1": {"change_in_formation_energy_meV": [-48, -31, 0, 60, 96], "the_same_at_the_conduction_band_meV": [50, 42, 0, -57, -134], "mean_distance_from_Hf_to_its_5_nearest_O_Å": [2.048, 2.053, 2.056, 2.059, 2.061], "mean_distance_from_F_to_its_5_nearest_La_Å": [2.723, 2.737, 2.748, 2.757, 2.766]}, "charge_-1": {"change_in_formation_energy_meV": [37, 55, 0, -127, -276], "mean_distance_from_F_to_its_4_nearest_La_Å": [2.652, 2.66, 2.702, 2.707, 2.707], "mean_distance_from_Hf_to_its_5_nearest_O_Å": [2.067, 2.073, 2.092, 2.098, 2.102]}, "(+2/+1)_above_the_valence_band_eV": [4.723, 4.722, 4.695, 4.632, 4.581], "(+1/-1)_above_the_valence_band_eV": [4.827, 4.828, 4.784, 4.691, 4.599]}, "uniaxial_stress_along_[1 0 0]_unless_another_is_named": {"strain_%": [-1.0, 0.0, 1.0], "stress_GPa": [-0.83, 0.0, 0.81], "volume_change_per_unit_strain": 0.13, "band_gap_eV": [5.257, 5.28, 5.249], "rise_of_the_valence_top_beyond_its_mean_slope_meV": [35, 0, 14], "charge_+2": {"direction": ["[1 0 0]", null, "[1 1 0]"], "change_in_formation_energy_meV": [20, 0, 20], "the_same_at_the_conduction_band_meV": [-25, 0, -41], "mean_distance_from_Hf_to_its_6_nearest_O_Å": [2.141, 2.142, 2.142], "mean_distance_from_F_to_its_5_nearest_La_Å": [2.727, 2.738, 2.734]}, "charge_+1": {"direction": ["[1 0 0]", null, "[0 1 0]"], "change_in_formation_energy_meV": [-9, 0, -37], "the_same_at_the_conduction_band_meV": [-32, 0, -67], "mean_distance_from_Hf_to_its_5_nearest_O_Å": [2.054, 2.056, 2.055], "mean_distance_from_F_to_its_5_nearest_La_Å": [2.752, 2.748, 2.744]}, "charge_-1": {"direction": ["[1 0 0]", null, "[0 1 0]"], "change_in_formation_energy_meV": [-67, 0, -94], "mean_distance_from_F_to_its_4_nearest_La_Å": [2.691, 2.702, 2.689], "mean_distance_from_Hf_to_its_5_nearest_O_Å": [2.089, 2.092, 2.093]}, "(+2/+1)_above_the_valence_band_eV": [4.665, 4.695, 4.638], "(+1/-1)_above_the_valence_band_eV": [4.756, 4.784, 4.756]}}, "run_times": ["HSE06 relaxation and search for lower states of the perfect supercell, in the DFT code (120 atoms): 48 s on one H200.", "HSE06 relaxation and search for lower states, in the DFT code, 3 runs (120 atoms): 33 to 56 s each on one H100.", "HSE06 relaxations and searches for lower states under strain of the perfect supercell, in the DFT code, 5 runs (120 atoms): 47 to 87 s each on one H200.", "HSE06 relaxations and searches for lower states under strain, in the DFT code, 3 runs (120 atoms): 200 to 238 s each on one H100.", "DD-r²SCAN relaxation and search for lower states of the perfect supercell, in the DFT code (120 atoms): 39 s on one H200.", "DD-r²SCAN relaxation and search for lower states, in the DFT code, 3 runs (120 atoms): 44 to 53 s each on one H100.", "r²SCAN relaxation and search for lower states of the perfect supercell, in the DFT code (120 atoms): 177 s on 8 vCPUs (AMD EPYC).", "r²SCAN relaxation and search for lower states, in the DFT code, 3 runs (120 atoms): 355 to 629 s each on 8 vCPUs (AMD EPYC 9755, Intel Xeon 6975P-C)."]}